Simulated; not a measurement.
{"property": "nucleation of a metal on a surface: a small cluster, flat against heaped", "metal": "Ni", "atoms": 2, "substrate": "monolayer WS₂", "series": ["Ni clusters on monolayer WS₂, by the number of atoms", "Clusters of 2 atoms on monolayer WS₂, by the metal", "Clusters of 2 Ni atoms, by the substrate"], "slab": "It's one free-standing layer. Its cell has 48 atoms.", "method": "Plane-wave PAW DFT, with a dipole correction, a 2×2 k-mesh and 0.03 eV of Gaussian smearing, from which the energies are extrapolated to none. r²SCAN+rVV10 (cutoff 510 eV) chose the structures. PBEsol (420 eV) and rev-vdW-DF2 (420 eV) relaxed those again wherever they give a value, with no wider search. Each of these has its own lattice constant. HSE06+D3(BJ) (420 eV) gives single points on r²SCAN+rVV10's structures. In the DFT code each final energy had a search for lower electronic states with collinear spins, which doesn't try every magnetic order. There is no spin–orbit, zero-point or thermal term, and no vibrations were calculated. The free atom is in each method's lowest state, which needn't be the real atom's.", "search": "The learned potentials PET-MAD-S v1.6.0 and PET-OMat-S v1.0.0 (with D3) and a third one relaxed 350 random, grown and altered starts, and any that split or came within 4.3 Å of its periodic image was dropped. r²SCAN+rVV10 at 450 eV on a 1×1 k-mesh shifted off Γ began to relax 16 of their low structures, and went on with 4, of which 2 had the full settings. A potential also chose some of the relaxations' steps, but every structure here ends on DFT's own forces (at most 0.06 eV/Å, or 0.08 in the other relaxed methods).", "definitions": "A cluster is heaped if an atom sits on top of others, or stands over 1.2 Å above one and clearly further from the slab, so an upright one counts. Any other is called flat, and can be tilted, puckered or even three-dimensional. Either may be a saddle. One under which a bond of the slab has parted counts apart, as reacted. Reactions, alloying and defects weren't searched for. But for their difference, the energies are of the lower of flat and heaped, and a positive binding is a gain.", "known_errors": "This method missed our own marks against measurements. In r²SCAN+rVV10, dimers' binding on metals had a median error of 47% (0.09 eV; always guessing the measured median gives 34%), too strong in 6 of 14, with the right sign in 10 of 11 changes over 0.1 eV. Lone atoms' binding, nearly all on metals, had a median error of 26% (0.53 eV; always guessing the measured median gives 15%), too strong in 21 of 26, with the right sign in 48 of 62 changes over 0.1 eV. Whether the flat cluster of six is the lower gave the observed wetting in 50 of 59 pairs, and wrongly said 'wets' in 9 and 'does not wet' in 0, while guessing that metals alone are wetted gets 50. No nitride, silica or passivated face was among these. A search of twice the effort from another seed, on 25 random pairs of this sort, ended over 0.1 eV lower for 8 of 129 structures and as much higher for 1 (by at most 1.2 eV, or 11% of that one's binding against free atoms). It found 6 forms that the first hadn't, and missed 3. With a denser mesh (and a metal one layer thicker) or a wider sheet, the binding per atom of 12 clusters of four against free atoms moved by at most 0.09 eV (2%). Heaped less flat moved by at most 0.11 eV (10% of its mean size), but for one case whose new search missed the lowest heap, by 2.0 eV.", "doubts": ["Some of these results are doubtful; see the notes after them."], "energies_eV": {"heaped less flat, for the whole cluster (positive if flat is lower)": {"r²SCAN+rVV10": 1.39, "PBEsol": 2.23, "rev-vdW-DF2": 1.68, "HSE06+D3(BJ)": 0.89}, "binding per atom, against lone adatoms": {"r²SCAN+rVV10": 0.04, "PBEsol": 0.05, "rev-vdW-DF2": 0.04, "HSE06+D3(BJ)": 0.02}, "binding of the last atom, against a lone adatom": {"r²SCAN+rVV10": 0.09, "PBEsol": 0.1, "rev-vdW-DF2": 0.09, "HSE06+D3(BJ)": 0.03}, "energy per atom over the bulk metal": {"r²SCAN+rVV10": 1.81, "PBEsol": 1.61, "rev-vdW-DF2": 1.66}, "binding per atom, against free atoms": {"r²SCAN+rVV10": 3.03, "PBEsol": 3.85, "rev-vdW-DF2": 3.21, "HSE06+D3(BJ)": 2.22}}, "agreement_on_the_sign": {"heaped less flat, for the whole cluster (positive if flat is lower)": "all 4 methods agree", "binding per atom, against lone adatoms": "too close to tell, as a value is within 0.04 eV of zero"}, "structures_in_r²SCAN+rVV10": {"surface_cell_ang": [[12.68, 0.0], [6.34, 10.98]], "flat": {"shape": "a line", "raised_atoms": 0, "distances_between_neighbours_ang": [3.11], "each_atom's_nearest_in_the_slab_ang": ["S 2.07, S 2.10, S 2.13", "S 2.07, S 2.10, S 2.13"], "heights_over_the_clean_slab's_highest_atom_but_H_ang": [0.98, 0.98], "largest_move_of_a_slab_atom_but_H_ang": 0.11, "bader_charge_e": 0.71, "atoms'_Hirshfeld_moments_muB": [0.0, 0.0], "moment_of_the_cell_muB": 0.0, "highest_filled_and_lowest_empty_level_on_the_mesh_from_the_vacuum_eV": [-5.14, -3.58], "binding_within_the_cluster_lifted_off_and_frozen_eV": 0.94, "binding_of_that_frozen_cluster_to_the_slab_eV": 5.13, "distance_to_its_periodic_image_ang": 9.6, "atoms_from_its_middle_ang": ["Ni 0.78 1.35 0.00", "Ni -0.78 -1.35 0.00"], "nearest_slab_atoms_ang": ["S 0.88 -0.51 -0.91", "S -0.84 2.32 -0.94", "S -2.42 -0.43 -0.94", "S 2.43 2.31 -0.93", "S -0.79 -3.26 -0.93", "W 0.80 1.38 -2.55", "W -0.79 -1.38 -2.55"]}, "heaped": {"shape": "a line", "raised_atoms": 1, "distances_between_neighbours_ang": [2.18], "each_atom's_nearest_in_the_slab_ang": ["S 3.72", "S 2.17, S 2.17, S 2.17"], "heights_over_the_clean_slab's_highest_atom_but_H_ang": [3.27, 1.09], "largest_move_of_a_slab_atom_but_H_ang": 0.09, "bader_charge_e": 0.28, "atoms'_Hirshfeld_moments_muB": [1.6, 0.4], "moment_of_the_cell_muB": 2.0, "highest_filled_and_lowest_empty_level_on_the_mesh_from_the_vacuum_eV": [-5.02, -4.28], "binding_within_the_cluster_lifted_off_and_frozen_eV": 2.07, "binding_of_that_frozen_cluster_to_the_slab_eV": 2.61, "distance_to_its_periodic_image_ang": 12.7, "atoms_from_its_middle_ang": ["Ni 0.02 0.00 1.09", "Ni -0.02 0.00 -1.09"], "nearest_slab_atoms_ang": ["S 1.63 0.95 -2.13", "S -0.02 -1.90 -2.13", "S -1.66 0.95 -2.13", "W -0.02 0.00 -3.71"]}}, "states_in_HSE06+D3(BJ)": {"flat": {"moment_of_the_cell_muB": 0.0, "highest_filled_and_lowest_empty_level_on_the_mesh_from_the_vacuum_eV": [-5.49, -3.29]}, "heaped": {"moment_of_the_cell_muB": 2.0, "highest_filled_and_lowest_empty_level_on_the_mesh_from_the_vacuum_eV": [-5.12, -3.62]}, "clean slab": {"band_edges_from_the_vacuum_on_a_3x3_mesh_through_Gamma_eV": [-6.12, -3.79]}, "D3's_part_of_heaped_less_flat_which_can_jump_with_coordination_eV": 0.24}, "lone_adatom": {"binding_against_the_free_atom_eV": {"r²SCAN+rVV10": 2.99, "PBEsol": 3.8, "rev-vdW-DF2": 3.17, "HSE06+D3(BJ)": 2.2}, "in_r²SCAN+rVV10": {"each_atom's_nearest_in_the_slab_ang": ["S 2.10, S 2.10, S 2.10"], "heights_over_the_clean_slab's_highest_atom_but_H_ang": [0.95], "largest_move_of_a_slab_atom_but_H_ang": 0.08, "bader_charge_e": 0.38, "atoms'_Hirshfeld_moments_muB": [0.0], "moment_of_the_cell_muB": 0.0, "highest_filled_and_lowest_empty_level_on_the_mesh_from_the_vacuum_eV": [-5.48, -3.55]}}, "free_atom's_unpaired_electrons": {"r²SCAN+rVV10": 2.0, "PBEsol": 2.0, "rev-vdW-DF2": 2.0, "HSE06+D3(BJ)": 2.0}, "bulk_metal_cohesive_energy_eV": {"r²SCAN+rVV10": 4.85, "PBEsol": 5.46, "rev-vdW-DF2": 4.88}, "clean_slab_in_r²SCAN+rVV10": {"band_edges_from_the_vacuum_on_a_3x3_mesh_through_Gamma_eV": [-5.95, -3.98]}, "notes_on_the_results": {"doubts": ["The program questioned the state or energy of the lone adatom in HSE06+D3(BJ) (dispersion_reference_change), the flat cluster in HSE06+D3(BJ) (dispersion_reference_change) and the free atom in rev-vdW-DF2 (unfinished_search)."]}, "run_times": ["relaxations with a learned potential, and not DFT, 6 runs (49 to 50 atoms): 1 to 9 s each on one shared H100.", "search for a cluster's structures on the learned potential PET-MAD-S v1.6.0, 2 runs (49 to 50 atoms): 77 to 264 s each on 8 vCPUs (Intel Xeon).", "search for a cluster's structures on the learned potential PET-OMat-S v1.0.0, 2 runs (49 to 50 atoms): 75 to 167 s each on 8 vCPUs (Intel Xeon).", "r²SCAN+rVV10 points of a first look at a cluster, in the DFT code, 13 runs (49 to 50 atoms): 70 to 745 s each on 8 vCPUs (AMD EPYC, AMD EPYC 9755, Intel Xeon).", "r²SCAN+rVV10 points of a first look at a cluster (first steps chosen on PET-MAD-S v1.6.0, corrected to them), in the DFT code, 4 runs (49 to 50 atoms): 123 to 471 s each on 8 vCPUs (AMD EPYC, AMD EPYC 9755, Intel Xeon).", "r²SCAN+rVV10 points of a first look at a cluster (first steps chosen on PET-OMat-S v1.0.0, corrected to them), in the DFT code, 5 runs (49 to 50 atoms): 84 to 198 s each on 8 vCPUs (AMD EPYC, AMD EPYC 9755).", "r²SCAN+rVV10 points that relax a cluster, in the DFT code, 3 runs (49 to 50 atoms): 50 to 156 s each on 8 vCPUs (AMD EPYC, AMD EPYC 9755, Intel Xeon).", "r²SCAN+rVV10 points that relax a cluster (first steps chosen on PET-OMat-S v1.0.0, corrected to them), in the DFT code, 2 runs (50 atoms): 37 to 569 s each on 8 vCPUs (AMD EPYC, AMD EPYC 9755).", "r²SCAN+rVV10 points that relax a cluster, with the search for lower states, in the DFT code, 2 runs (49 to 50 atoms): 110 to 191 s each on 16 vCPUs (AMD EPYC).", "r²SCAN+rVV10 points that relax a cluster, with the search for lower states (first steps chosen on PET-OMat-S v1.0.0, corrected to them), in the DFT code (50 atoms): 591 s on 16 vCPUs (AMD EPYC).", "PBEsol points that relax a cluster, with the search for lower states, in the DFT code, 2 runs (49 to 50 atoms): 38 to 44 s each on 16 vCPUs (AMD EPYC).", "rev-vdW-DF2 points that relax a cluster, with the search for lower states, in the DFT code, 2 runs (49 to 50 atoms): 87 to 109 s each on 16 vCPUs (AMD EPYC 9755, Intel Xeon).", "HSE06+D3(BJ) single point of a cluster on its slab, with the search for lower states, in the DFT code, 3 runs (49 to 50 atoms): 860 to 8,094 s each on 32 vCPUs (AMD EPYC 9755, Intel Xeon).", "r²SCAN+rVV10 single points of a cluster lifted off its slab, with the search for lower states, in the DFT code, 2 runs (2 atoms): 318 to 321 s each on 8 vCPUs (AMD EPYC, AMD EPYC 9755).", "PBEsol points that relax a cluster, with the search for lower states (first steps chosen on PET-OMat-S v1.0.0, corrected to them), in the DFT code (50 atoms): 194 s on 16 vCPUs (Intel Xeon).", "rev-vdW-DF2 points that relax a cluster, with the search for lower states (first steps chosen on PET-OMat-S v1.0.0, corrected to them), in the DFT code (50 atoms): 278 s on 16 vCPUs (AMD EPYC).", "r²SCAN+rVV10 scan of a sheet's lattice constant in the DFT code (3 atoms): 13 s on 8 vCPUs (AMD EPYC).", "r²SCAN+rVV10 relaxation of a clean slab (48 atoms): 75 s on 16 vCPUs (AMD EPYC).", "test of whether clusters break a slab's bonds, on the learned potential PET-MAD-S v1.6.0 (52 atoms): 149 s on 4 vCPUs (AMD EPYC).", "test of whether clusters break a slab's bonds, on the learned potential PET-OMat-S v1.0.0 (52 atoms): 177 s on 4 vCPUs (AMD EPYC).", "drawing of a cluster's random starts, 14 runs (49 to 54 atoms): 1 to 3 s each on 4 vCPUs (AMD EPYC, Intel Xeon).", "PBEsol scan of a sheet's lattice constant in the DFT code (3 atoms): 12 s on 8 vCPUs (AMD EPYC).", "PBEsol relaxation of a clean slab, 2 runs (48 atoms): 8 to 68 s each on 16 vCPUs (AMD EPYC).", "rev-vdW-DF2 scan of a sheet's lattice constant in the DFT code (3 atoms): 23 s on 8 vCPUs (AMD EPYC).", "rev-vdW-DF2 relaxation of a clean slab, 2 runs (48 atoms): 11 to 86 s each on 16 vCPUs (AMD EPYC, Intel Xeon).", "r²SCAN+rVV10 single point of a clean slab, with the search for lower states, in the DFT code (48 atoms): 174 s on 16 vCPUs (Intel Xeon).", "r²SCAN+rVV10 states of a free atom in the DFT code (1 atoms): 150 s on 8 vCPUs (AMD EPYC).", "r²SCAN+rVV10 relaxation of a bulk metal in the DFT code (1 atoms): 9 s on 8 vCPUs (AMD EPYC).", "r²SCAN+rVV10 single point of a clean slab, for its band edges, in the DFT code (48 atoms): 8 s on one H200.", "PBEsol single point of a clean slab, with the search for lower states, in the DFT code (48 atoms): 32 s on 16 vCPUs (AMD EPYC).", "PBEsol states of a free atom in the DFT code (1 atoms): 58 s on 8 vCPUs (AMD EPYC).", "PBEsol relaxation of a bulk metal in the DFT code (1 atoms): 9 s on 8 vCPUs (AMD EPYC).", "rev-vdW-DF2 single point of a clean slab, with the search for lower states, in the DFT code (48 atoms): 40 s on 16 vCPUs (AMD EPYC).", "rev-vdW-DF2 states of a free atom in the DFT code (1 atoms): 288 s on 8 vCPUs (AMD EPYC).", "rev-vdW-DF2 relaxation of a bulk metal in the DFT code (1 atoms): 9 s on 8 vCPUs (AMD EPYC).", "HSE06+D3(BJ) single point of a clean slab, with the search for lower states, in the DFT code (48 atoms): 23 s on one H200.", "HSE06+D3(BJ) states of a free atom in the DFT code (1 atoms): 130 s on 8 vCPUs (AMD EPYC).", "HSE06+D3(BJ) single point of a clean slab, for its band edges, in the DFT code (48 atoms): 8 s on one H200."]}